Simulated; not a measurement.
{"title": "Electromigration barriers: the Si interstitial in CoSi2", "crystal": {"formula": "CoSi2", "structure": "fluorite", "space group": "Fm-3m (225)", "r²SCAN conventional cell's edges in Å, and its angles": [5.316, 5.316, 5.316, 90.0, 90.0, 90.0]}, "method": "Plane-wave PAW DFT in our DFT code, in a periodic cell of 96 sites, at the perfect crystal's lattice at 0 K, with no spin–orbit coupling or zero-point energy. The learned potential PET-MAD proposed the starting structures, and gives none of the values. Structures and vibrations are r²SCAN's, with collinear spin in a defect's cell, started on its Co, with 0.25 eV of Gaussian smearing and k-points about 0.21 Å⁻¹ apart. Energies are single points on an interpolated mesh that is three times as fine, extrapolated from 0.15 eV of smearing to none, each with a search for lower electronic and magnetic states at 0.42 Å⁻¹. PBEsol and RPBE take those structures, scaled to their own volumes of the crystal. The smooth cutoff's middle is 510 eV in r²SCAN and 390 eV in the others. Each energy is corrected to zero pressure, by r²SCAN's stress and bulk modulus.", "lab_check": "This method missed its lab check. The main method differed from the measured values of 12 energies of vacancies' formation and migration by 12% on average; 5 elements' activation energies of self-diffusion by 3% on average; 5 elements' diffusion coefficients at high temperatures by a factor of 6.9 on average (all too low); 7 tracers' activation energies in compounds by 27% on average (5 too high); and 4 tracers' diffusion coefficients in compounds by a factor of 110 on average (all too low). Those are in Al, Co, Cu, Mo, MoSi2, Ni2Si, Ni3Al, NiAl, TiAl and W, and we found no firm value for Ru, Rh or Ir. Only the compounds' tracers were outside our limits. Compounds were taken as exactly stoichiometric, though a slight excess of one element can move their energies by more than these misses.", "our_tests": "In r²SCAN, in five or six crystals of high symmetry, cells of over twice the size moved 24 single defects' formation energies by 2% on average (0.13 eV at most), and 10 vacancies' barriers by 2% (0.08 eV). One of those cells' 9 searches for an interstitial missed its lowest form, by 0.2 eV. Denser k-points moved such energies by under 1% on average, and prefactors by up to threefold. A second search, on another potential, repeated 20 of 20 defects' barriers, and VASP's single points differed on 13 by under 1% on average (0.04 eV at most). A search can still miss a lower form or route. ", "about": "As this defect travels it carries 1 Si atom with it. A migration barrier is the highest saddle of the lowest route found on which the defect advances without end, over the lowest form that has the same atoms, which needn't lie on that route. How much it carries depends on its number too, so the activation energy adds its formation energy, with atoms taken from or given to the bulk. That is an effective energy at 300 °C, with the chemical potentials that the bulk's single defects set at the exact composition. Rates are from classical harmonic transition-state theory, with the forms in equilibrium with each other, and are poor for barriers under about 0.15 eV. All methods use r²SCAN's vibrations of all the free atoms, in which any mode under 1.0 THz counts as that, but for a saddle's unstable one. Diffusion is that of a walk on the listed hops. A hop with no prefactor of its own takes that of r²SCAN's limiting one, and a form with no vibrations of its own takes the entropy of r²SCAN's lowest. The walk's count of parallel paths can be threefold off. The temperatures stand for a working chip, an accelerated test and the hottest step in making its wiring, at zero pressure. The current's force isn't calculated here. Lengths are in Å, volumes in Å³, charges in e and moments in μB. Bader charges are rough, and are left out where the program found their basins unstable. In r²SCAN the Si interstitial rests at 0 K as Si on Co's site and Co interstitial, which is 0.93 eV lower, and its barrier counts from there.", "search": {"about": "The potential tried the extra atom's hops, alone and in exchange with a neighbour. The defect could have at most two further misplaced atoms or empty sites, within about 5 Å. It sought no saddle over 7 eV. r²SCAN screened the likely hops by single points, and refined the lowest routes by climbing-image elastic bands.", "on the potential": {"forms": 3, "elastic bands": 9}, "in r²SCAN": {"single points": 3, "relaxations": 2, "elastic bands": 1}}, "effective formation energy of its lowest form, eV": {"r²SCAN": 1.45, "PBEsol": 1.28, "RPBE": 1.27, "spread": "0.18 eV, or 14% of their mean size"}, "binding energy of form 1 against its parts far apart (Si on Co's site and Co interstitial), in eV, positive if bound": {"r²SCAN": -0.26, "PBEsol": -0.18, "RPBE": -0.12}, "supercell": [[0.0, 10.6311, 0.0], [0.0, 0.0, 10.6311], [10.6311, 0.0, 0.0]], "perfect crystal, in r²SCAN": {"Si": {"mean Bader charge": 0.58, "mean Bader volume": 12.1}, "Co": {"mean Bader charge": -1.16, "mean Bader volume": 13.4}}, "forms, with energies over each method's lowest": [{"form": 1, "energy, eV": {"r²SCAN": 0.0, "PBEsol": 0.0, "RPBE": 0.0}, "in r²SCAN": {"parts": [{"part": "Si on Co's site", "neighbours": {"Co": "1 at 2.23", "Si": "4 at 2.42, 4 at 2.59"}, "Bader charge": -0.44, "Bader volume": 15.0}, {"part": "Co interstitial", "neighbours": {"Si": "1 at 2.23, 4 at 2.29, 4 at 2.70", "Co": "4 at 2.64"}, "Bader charge": -0.51, "Bader volume": 10.9}], "the parts' distances from each other, from an antisite's lattice site": [2.2], "structure": {"elements, in order": "Si65Co32", "positions": [[6.8331, 1.406, 1.5176], [9.3065, 3.9783, 3.9907], [9.3008, 3.9945, 1.3299], [1.3166, 6.6549, 3.9988], [9.3102, 1.3341, 3.9945], [1.3245, 3.9783, 6.6403], [1.3065, 1.3329, 1.3251], [3.9855, 3.9944, 3.9853], [3.934, 4.0635, 1.3815], [6.6406, 6.6447, 3.9916], [6.6485, 6.6209, 1.3328], [9.3136, 9.2917, 3.9978], [9.3224, 9.2926, 1.3241], [1.321, 1.3341, 3.9946], [3.9901, 1.3329, 4.009], [6.6454, 3.9946, 6.6454], [6.6455, 3.9945, 3.9852], [9.3144, 6.655, 6.632], [9.3146, 6.655, 3.9989], [1.3177, 9.2918, 6.6333], [6.6409, 1.3329, 6.6218], [9.3004, 3.9946, 9.301], [9.3063, 3.9783, 6.6401], [1.3234, 6.6445, 9.3057], [9.3243, 1.3329, 9.3059], [1.3301, 3.9946, 1.3298], [1.3236, 6.6443, 1.3251], [3.9912, 9.2927, 4.0067], [3.9053, 9.2318, 1.4096], [6.6409, 1.3328, 4.009], [1.3247, 3.9783, 3.9909], [3.9902, 6.6445, 6.6392], [3.9901, 6.6447, 3.9916], [6.6395, 9.2925, 6.6241], [6.6396, 9.2927, 4.0067], [9.31, 1.334, 6.6365], [1.3209, 1.334, 6.6368], [3.9338, 4.0636, 9.2496], [3.9855, 3.9947, 6.6457], [6.6484, 6.6209, 9.2981], [6.6408, 6.6447, 6.6389], [9.3223, 9.2926, 9.3068], [9.3132, 9.2918, 6.6331], [1.3063, 1.333, 9.3057], [3.7978, 1.4069, 9.1132], [6.6972, 4.0639, 1.3817], [6.6968, 4.0638, 9.2493], [9.3073, 6.6446, 1.3252], [9.3072, 6.6446, 9.3056], [1.3087, 9.2925, 1.3239], [1.3177, 9.2917, 3.9977], [3.9903, 1.3327, 6.6219], [1.3164, 6.655, 6.6321], [3.9057, 9.2314, 9.2212], [3.9913, 9.2926, 6.6243], [6.8329, 1.4065, 9.1131], [1.3299, 3.9946, 9.301], [3.9827, 6.6207, 1.3328], [3.9827, 6.6208, 9.2982], [6.7257, 9.232, 1.4099], [6.7255, 9.2316, 9.2209], [9.3245, 1.333, 1.3252], [1.3086, 9.2925, 9.3069], [3.798, 1.4062, 1.5173], [5.3156, -0.0362, 0.0], [7.9083, 2.6769, 0.0], [7.9898, -0.0215, 2.6741], [-0.0001, 0.01, -0.0001], [2.7223, 2.6768, -0.0002], [5.3156, 5.2528, 0.0001], [7.9578, 7.969, -0.0001], [2.6415, -0.0214, 2.6736], [5.3155, 2.6767, 2.5931], [7.9992, 5.3372, 2.6837], [5.3154, 0.0099, 5.3154], [7.9575, 2.6595, 5.3153], [7.9892, -0.0215, 7.9571], [-0.0004, 5.3047, -0.0001], [2.6731, 7.9686, -0.0001], [0.0001, 2.6595, 2.6417], [2.6319, 5.3369, 2.6835], [5.3154, 7.9693, 2.6419], [0.0002, 0.0036, 5.3156], [2.6736, 2.6595, 5.3158], [5.3154, 5.3048, 5.3153], [7.9692, 7.9717, 5.3152], [2.6419, -0.0215, 7.9576], [5.3155, 2.677, 8.0375], [7.9989, 5.3371, 7.9472], [0.0001, 7.9715, 2.6535], [0.0, 5.3072, 5.3155], [2.6617, 7.9716, 5.3156], [-0.0004, 2.6595, 7.9892], [2.6318, 5.3371, 7.9475], [5.3155, 7.9688, 7.9887], [-0.0002, 7.9717, 7.9773], [5.3158, 2.1968, -0.0001]]}}}, {"form": 2, "energy, eV": {"r²SCAN": 0.93, "PBEsol": 0.9, "RPBE": 1.04}, "in r²SCAN": {"parts": [{"part": "Si interstitial", "neighbours": {"Si": "8 at 2.47", "Co": "6 at 2.54"}}]}}], "hops, with energies likewise": [{"hop": 1, "from form": 2, "to form": 2, "moves": ["Si goes 2.25 Å along about ⟨111⟩, from off the sites to Si's site", "Si goes 2.25 Å along about ⟨11-1⟩, from Si's site to off the sites"], "saddle, eV": {"r²SCAN": 2.88, "PBEsol": 2.69, "RPBE": 2.59}, "r²SCAN Vineyard prefactor from form 1, THz": 270.0}], "directions": {"in any direction": {"the hops in one period of r²SCAN's route, each in some orientation and sense": [1], "limiting hop": {"r²SCAN": 1, "PBEsol": 1, "RPBE": 1}, "migration barrier, eV": {"r²SCAN": 2.88, "PBEsol": 2.69, "RPBE": 2.59, "spread": "0.30 eV, or 11% of their mean size"}, "form 1 isn't on this route, whose barrier from its own lowest form is, in eV": {"r²SCAN": 1.96, "PBEsol": 1.79, "RPBE": 1.54}, "activation energy, with its formation, eV": {"r²SCAN": 4.34, "PBEsol": 3.97, "RPBE": 3.85, "spread": "0.48 eV, or 12% of their mean size"}, "r²SCAN migration volume": 3.8, "rates": {"r²SCAN unstable mode, i THz": 4.6, "r²SCAN Vineyard prefactor from form 1, in the fixed cell, THz": 270.0, "prefactor with thermal expansion, as used, THz": 1400.0, "log10 of the passages over one such saddle each way, per second, over the number of defects in the lowest form": {"100 °C": {"r²SCAN": -23.8, "PBEsol": -21.2, "RPBE": -19.8, "spread": 4.0}, "300 °C": {"r²SCAN": -10.2, "PBEsol": -8.5, "RPBE": -7.6, "spread": 2.6}, "400 °C": {"r²SCAN": -6.5, "PBEsol": -5.0, "RPBE": -4.2, "spread": 2.3}}}, "log10 of the defect's own diffusion coefficient at 300 °C, in cm²/s": {"r²SCAN": -25.6, "PBEsol": -23.9, "RPBE": -22.9}, "limiting saddle, in r²SCAN": {"moving atoms": [{"element": "Si", "off the straight line": 0.11, "neighbours": {"Co": "1 at 2.12, 2 at 2.23", "Si": "1 at 2.20, 2 at 2.30, 1 at 2.59"}}, {"element": "Si", "off the straight line": 0.11, "neighbours": {"Co": "1 at 2.12, 2 at 2.23", "Si": "1 at 2.20, 2 at 2.30, 1 at 2.59"}}], "structure": {"elements, in order": "Si65Co32", "positions": [[8.5227, 3.2074, 3.4425], [10.0815, 4.766, 3.4423], [9.3021, 3.9867, 1.0957], [1.4168, 6.7323, 3.9643], [9.3385, 1.1486, 4.0569], [1.3462, 4.0025, 6.649], [1.306, 1.3517, 1.3371], [3.9867, 3.9867, 3.9863], [3.9867, 3.9867, 1.3148], [6.652, 6.6369, 3.9912], [6.6672, 6.6216, 1.3371], [9.3022, 9.3022, 3.9863], [9.3022, 9.3022, 1.3148], [1.3212, 1.3365, 3.9911], [3.978, 1.3143, 3.9876], [6.627, 3.971, 6.6491], [6.4641, 4.0232, 4.0569], [9.318, 6.6618, 6.649], [9.2657, 6.8247, 4.0568], [1.3508, 9.3017, 6.6646], [6.5877, 1.2722, 6.6859], [9.3022, 3.9867, 9.2022], [9.3022, 3.9867, 6.5425], [1.3497, 6.6653, 9.2924], [9.3094, 1.3257, 9.2684], [1.3497, 4.0105, 1.2813], [1.3351, 6.6507, 1.3106], [3.9866, 9.3023, 3.957], [3.9866, 9.3022, 1.3439], [6.5566, 1.241, 3.9643], [1.5091, 3.9502, 4.0568], [3.9861, 6.6664, 6.6646], [3.9953, 6.659, 3.9876], [6.6225, 9.3027, 6.6646], [6.6298, 9.2936, 3.9876], [9.2864, 1.3116, 6.649], [1.346, 1.3118, 6.656], [3.9866, 3.9867, 9.3103], [3.9866, 3.9867, 6.6655], [6.6566, 6.6322, 9.2906], [6.6274, 6.6616, 6.656], [9.3021, 9.3022, 9.3102], [9.3022, 9.3022, 6.6655], [1.3167, 1.3411, 9.2907], [3.98, 1.3297, 9.3206], [6.6235, 3.9628, 1.2813], [6.6411, 3.9938, 9.2684], [9.3261, 6.6654, 1.2812], [9.2951, 6.6477, 9.2684], [1.3297, 9.3164, 1.3187], [1.3435, 9.3109, 3.9876], [3.9871, 1.307, 6.6646], [1.3856, 6.7012, 6.6858], [3.9866, 9.3022, 9.322], [3.9867, 9.3022, 6.6798], [6.6235, 1.308, 9.2924], [1.3321, 3.9795, 9.2684], [4.0008, 6.6453, 1.3187], [3.9933, 6.6437, 9.3206], [6.6435, 9.2881, 1.3187], [6.6452, 9.2956, 9.3206], [9.2782, 1.3078, 1.2812], [1.3281, 9.3088, 9.3205], [3.9725, 1.3281, 1.3188], [6.6382, 1.3226, 1.3106], [7.9602, 2.6447, -0.065], [7.9708, -0.017, 2.6471], [-0.0024, 0.0165, -0.0026], [2.6412, 2.6601, -0.0025], [5.3321, 5.3132, -0.0026], [7.9755, 7.9568, -0.0026], [2.6375, 0.0203, 2.6522], [5.2987, 2.6553, 2.6471], [8.0477, 5.2412, 2.6678], [5.2816, -0.0339, 5.3225], [7.8605, 2.5451, 5.3437], [7.9662, -0.017, 7.9841], [0.013, 5.3286, -0.065], [2.663, 7.9786, 0.009], [-0.0748, 2.732, 2.6677], [2.6747, 5.318, 2.6471], [5.3357, 7.9531, 2.6522], [0.0313, -0.0286, 5.3439], [2.6864, 2.6265, 5.3439], [5.2869, 5.3469, 5.344], [7.942, 8.002, 5.3439], [2.6612, -0.0034, 8.0024], [5.2984, 2.6507, 7.984], [7.9732, 5.3157, 7.9224], [0.0025, 7.9903, 2.6471], [0.1128, 5.4284, 5.3433], [2.6917, 8.0073, 5.3225], [0.0002, 2.6577, 7.9224], [2.6748, 5.3227, 7.9841], [5.3121, 7.9768, 8.0025], [0.0071, 7.9904, 7.984], [5.3102, -0.0052, 0.009]]}}}}, "for reference, copper's vacancy, calculated alike": {"migration barrier, eV": {"r²SCAN": 0.81, "PBEsol": 0.82, "RPBE": 0.69}, "activation energy, with its formation, eV": {"r²SCAN": 1.96, "PBEsol": 2.07, "RPBE": 1.68}}, "run_times": ["r²SCAN relaxation of the crystal, and its stresses in each functional, in our DFT code (3 atoms): 21 s on 16 vCPUs (AMD EPYC).", "r²SCAN relaxation in our DFT code (96 atoms): 10 s on one H200.", "r²SCAN single point, with a search for lower electronic states, in our DFT code, 4 runs (96 to 97 atoms): 19 to 24 s each on one H200.", "PBEsol single point, with a search for lower electronic states, in our DFT code, 4 runs (96 to 97 atoms): 12 to 20 s each on one H200.", "RPBE single point, with a search for lower electronic states, in our DFT code, 4 runs (96 to 97 atoms): 13 to 19 s each on one H200.", "r²SCAN vibrations in our DFT code, 4 runs (96 to 97 atoms): 16 to 432 s each on one H200.", "search for forms and paths on a learned potential (97 atoms): 316 s on 16 vCPUs (Intel Xeon).", "r²SCAN single points on proposed structures in our DFT code (97 atoms): 199 s on 16 vCPUs (AMD EPYC).", "r²SCAN relaxation in our DFT code, 2 runs (97 atoms): 89 to 135 s each on 16 vCPUs (AMD EPYC).", "r²SCAN climbing-image elastic band in our DFT code (97 atoms): 51 s on one H200."]}